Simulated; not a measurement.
{"formula": "Ra2La2Cu2Ti2O11", "space_group": "P4/mmm", "property": "magnetic ground state among collinear orders", "method": {"name": "r²SCAN", "program": "dft", "known_error": "On insulators without a U in our tests, it told rightly whether a magnet has a net moment or is an antiferromagnet in 124 of 135, missed measured ordered moments by 0.4 μB on average, and gave an order to 9 of 22 that really have none."}, "notes": ["The moments are spins alone, and a site's is that within a sphere whose radius is about 0.4 of its atom's shortest bond.", "The values with spin–orbit coupling rest on a further run, with no atom moved and the spins started along c. All the others leave it out.", "Nearly all the compounds of Ra from which the hull is built are copies of like elements' compounds, so a missing competing phase is likelier than usual."], "caution": "Some of these results are doubtful; see the notes after them.", "structure": {"cell": {"a": 3.946, "c": 16.209}, "sites": [["Ra", "2g", 0, 0, 0.2637], ["La", "1a", 0, 0, 0], ["La", "1b", 0, 0, 0.5], ["Cu", "2h", 0.5, 0.5, 0.393], ["Ti", "2h", 0.5, 0.5, 0.1242], ["O", "1c", 0.5, 0.5, 0], ["O", "2h", 0.5, 0.5, 0.2379], ["O", "4i", 0, 0.5, 0.1123], ["O", "4i", 0, 0.5, 0.403]], "relaxed_in": "r²SCAN", "starting_structure": "a guess, made by putting other elements into another crystal's structure, with its cell estimated from like compounds, by learned potentials and a fit to DFT's volumes"}, "values": {"magnetic_order": "antiferromagnetic", "kind_of_order_is_decided_in_this_method": true, "net_moment_μB_per_formula_unit": 0.0, "site_moments_μB": {"Cu": [0.5, -0.5]}, "with_spin_orbit": {"sizes_of_spin_moments_μB": {"Cu": 0.49}}, "without_it_on_the_same_k_points": {"sizes_of_spin_moments_μB": {"Cu": 0.5}}, "list_of_orders": [{"order": "the ground state's order (spins opposed in all of the Cu–Cu pairs at 3.47 Å, all at 3.94 Å and none at 12.78 Å)", "energy_meV_per_magnetic_atom": -58}, {"order": "spins opposed in all of the Cu–Cu pairs at 3.47 Å, all at 3.94 Å and all at 12.78 Å", "energy_meV_per_magnetic_atom": -57}, {"order": "spins opposed in none of the Cu–Cu pairs at 3.47 Å, all at 3.94 Å and all at 12.78 Å", "energy_meV_per_magnetic_atom": -53}, {"order": "parallel spins (0.1 μB on Cu)", "energy_meV_per_magnetic_atom": 0}]}, "ground_state": {"method": "r²SCAN", "program": "dft", "energy_above_hull_meV_per_atom": 0}, "notes_on_the_results": {"notes": ["By their coarse meshes of k-points, the list's energies can be several meV off.", "Spins are opposed in all of the Cu–Cu pairs at 3.47 Å and in all at 3.95 Å. The pairs that O bridges at over 140° are Cu–O–Cu at 3.95 Å (171°), all opposed.", "This is the lowest state found from 11 collinear starts. The list's distances and energies, per Cu, are from rougher runs with fewer k-points, on the structure relaxed from parallel spins. With the two compared states relaxed and with the full k-points, this state lies 62 meV per Cu below the state without moments. The list leaves out further states, from 0.0 up. In the list, the state at 0 is a metal.", "Without a U, the gap in r²SCAN of a compound with moments on an open d shell can be several times too narrow."]}}